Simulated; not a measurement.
{"formula": "Mg2Rh4AlSn", "space_group": "P4/mmm", "property": "Bader charges", "method": {"name": "r²SCAN, with Bader's analysis of the density", "program": "our DFT code", "known_error": "In our tests on over 100 crystals, our DFT code's and VASP's mean charges of an element differed by 0.01 e in the median, and by about 0.3 e at most, in perchlorates, where our DFT code's match a calculation with all the electrons."}, "notes": ["A Bader charge is not an oxidation state: in a salt it's usually smaller, and in an alloy it also counts how the atoms share the space.", "Our own script averages the atoms' charges, and gives any maximum of the density on a bond between two like atoms of a non-metal or metalloid to those atoms.", "Electrons between the atoms, as in an electride, count as an atom's unless the density has a maximum there.", "The values leave out spin–orbit coupling."], "values": {"mean_charges_e": {"Mg": 1.61, "Rh": -1.39, "Al": 1.83, "Sn": 0.52}, "mean_basin_volumes_Å3": {"Mg": 4.9, "Rh": 21.1, "Al": 6.6, "Sn": 16.1}}, "structure": {"cell": {"a": 4.354, "c": 6.176}, "sites": [["Mg", "1a", 0, 0, 0], ["Mg", "1d", 0.5, 0.5, 0.5], ["Rh", "4i", 0, 0.5, 0.2585], ["Al", "1b", 0, 0, 0.5], ["Sn", "1c", 0.5, 0.5, 0]], "relaxed_in": "r²SCAN", "starting_structure": "a guess, made by putting other elements into a known structure and scaling its cell"}, "ground_state": {"method": "r²SCAN", "program": "our DFT code", "energy_above_hull_meV_per_atom": 4, "magnetic_order": "none"}, "run_times": {"this_property": ["Our DFT code, r²SCAN single point with Bader charges (8 atoms, 720 k-points): 17 s on 4 vCPUs (AMD EPYC)."]}}